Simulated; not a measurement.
{"film": "amorphous In–Ga–Zn oxide (In:Ga:Zn = 4:1:1)", "defect": "an added H₂ molecule", "series": "H₂ molecules in amorphous In–Ga–Zn oxide (In:Ga:Zn = 4:1:1), from site to site", "method": "Plane-wave PAW DFT in our DFT code, at the one k-point (¼, ¼, ¼) and at the film's own fixed lattice. r²SCAN found the structures, with the middle of a smooth cutoff at 330 eV in the searches and then at 540 eV. HSE06, DD-PBE0 and HISS are single points at those structures, at 510 eV. DD-PBE0 has 1/ε∞ = 0.257 of exact exchange, by the film's calculated ε∞, and HISS is a double range-separated hybrid. An even number of electrons was relaxed without spin, and then tested for a lower magnetic state in r²SCAN, but in the hybrids only at saddles with a narrow gap. \"HSE06, relaxed\" is no single point, but has each structure converged again in HSE06. At each charge DFT relaxed starting structures about the site, and for a full shell that stayed there a learned potential proposed more. The lowest form at the site was taken, which needn't be the lowest in the cell. Where hops were searched, it then settled, step by step, into any lower minimum that it reaches with its electrons kept, either over less than 0.2 eV or, if that minimum is no hop away, by a way no higher than its lowest hop. Values are for the settled form unless they say otherwise. Only intact H₂ was searched, and a split pair may lie lower. Its turning is treated as a harmonic vibration, which is crude in a wide void. A hop moves an O or H by over 1.5 Å to another site, or changes what an H is bonded to. It keeps any trapped electrons at every minimum and saddle on its way, and in r²SCAN has a barrier back of at least 0.15 eV. Its barrier is r²SCAN's highest saddle over the start, with no zero-point energy or correction for images. Where it has several, those within 0.1 eV of that one were tested too, and some lower ones, as where its prefactor is large. Its rate adds the waiting time over any of them that lengthens the wait by a quarter or more in some method. An untested one may still be the slowest. A rate is along that one way, and counts no time in any minimum but the start. A hop's end may fall further. A single hop may be undone, so these aren't the activation energies of diffusion. Climbing-image nudged elastic bands (NEBs) ran towards the likeliest neighbouring minima. A saddle was sought at each hump, and any that converged was relaxed down both sides, until saddles, or NEBs with no hump, joined the two ends, or a few rounds had run. The lowest hops found are given, with each sort of end in turn. Rates are from harmonic transition-state theory with quantum modes and no thermal expansion, times Skodje and Truhlar's tunnelling factor for a parabolic barrier. A prefactor is one saddle's rate divided by exp(−barrier/kT), so it includes the zero-point energy, which the barrier leaves out. Every method's rate has r²SCAN's prefactor, in which any other mode within 15 cm⁻¹ of zero counts as 15. The modes are the whole cell's, at the lower cutoff. Structures and charges are r²SCAN's. In, Ga and Zn count as bonded to O within 2.65, 2.35 and 2.5 Å, and to H within 2.45, 2.2 and 2.25. A bond to O is broken or made if it passes that by 0.15 Å on both sides. Coordinates are in Å from the O, the vacant site, the H or the middle of two H.", "film's_making": "The film is modelled by 7 cubic, periodic and stoichiometric cells of 174 atoms, with no surface and no hydrogen of their own. A learned potential cooled each from a melt, at 10 K/ps from 1,900 to 700 K, at no pressure. 1 more of this film's cells was dropped for beginning to crystallise. r²SCAN relaxed the cells to zero pressure, though a cube keeps a shear stress of about 1 GPa, and aged them: it put a vacancy (neutral, and +2) or a proton at each O, or a hydride beside each metal atom, relaxed, undid that and relaxed again, and kept any form that was over 0.04 eV lower with no O–O or metal–metal bond. A wider search can still find lower ones. A sputtered or ALD film isn't made so, and its structure may differ.", "known_errors": "At 34 sites r²SCAN's search was repeated with twice the effort and another seed. Of their 50 lowest barriers, 37 stayed within 0.05 eV. The rest moved by a median of 24%, and three several-fold, mostly as the defect began in another form. At the full cutoff and with opposite finite differences, 12 hops' r²SCAN prefactors moved by 0.08 of a decade (root mean square; 20%), but the harmonic approximation itself wasn't tested. Converged again in cells eight times as large, in r²SCAN at the lower cutoff, 61 barriers moved by 0.10 eV (root mean square; 12% of their mean), and most where the defect rearranges the film widely. Nine more had saddles whose filled level lay over r²SCAN's conduction edge or within 0.3 eV of it, and at least four of those ionised. Even with their electrons kept at the defect, the nine fell by 25% on average (17% in HSE06 at those structures), and two by over 75%. At the same structures, 31 r²SCAN barriers differed in VASP by 0.05 eV (root mean square; 6%). Against the RPA at the same structures, 36 barriers of defects with H were on average 12% lower in r²SCAN, and 7 to 8% in HSE06 and DD-PBE0, while HISS's scattered by 12%. For 24 of bare vacancies, the root mean square difference was 5% in HSE06 and DD-PBE0, 10% in r²SCAN and 14% in HISS.", "lab_check": "We found no measured barrier or rate that is known to be this defect's, so these values are unchecked. Models of films' anneals and transistors' drift that were built on like calculations have missed their tests against measurements.", "cell": {"atoms": "In48 Ga12 Zn12 O102", "side_Å": 13.16, "film's_density_g/cm³": 6.37}, "site": "cell 1, site 143, an O that was chosen beside its cell's widest void", "charges": [{"charge": "0", "start": {"hydrogen_is": "H₂", "hydrogen": [{"nearest_O_Å": 2.012, "other_H_Å": 0.754, "Bader_charge_e": 0.06}, {"nearest_O_Å": 2.478, "other_H_Å": 0.754, "Bader_charge_e": -0.09}]}, "search": "33 relaxations at neighbouring places, 34 NEBs and 42 saddles", "hops": [{"hop": "from H₂ to one H on metal and a hydroxyl", "saddles_on_the_way": 1, "H_moves_Å": [1.54, 0.61], "film's_change": {"furthest_move": "O by 1.02 Å", "move_over_0.5_Å": "2 O, 2 Zn and 1 In", "bonds_broken": "2 Zn–O", "bonds_made": "2 In–O and 2 Zn–O"}, "saddle": {"its_unstable_mode_moves_most": "H", "hydrogen": [{"nearest_O_Å": 1.323, "next_O_Å": 2.6, "between_those_O_Å": 3.22, "nearest_O's_metals": "In at 2.17 Å (5 O), In at 2.20 Å (5 O), In at 2.25 Å (6 O)", "other_H_Å": 0.934, "Bader_charge_e": 0.38}, {"nearest_O_Å": 2.237, "its_metals": "In at 2.16 Å (5 O)", "other_H_Å": 0.934, "Bader_charge_e": -0.41}], "atoms_within_3.5_Å_of_the_moving_H_xyz": "H 0.00 0.00 0.00; H 0.82 0.15 -0.41; O -1.13 -0.52 0.44; In -0.03 -2.37 1.06; O -0.52 2.51 -0.46; O 1.35 -1.00 2.01; In 2.72 -0.26 0.53; In -1.96 -1.41 -1.40; O 0.58 1.95 2.17; O 1.02 -2.77 -0.88; In -2.60 0.17 1.87; O -1.38 -0.01 -2.91; In 1.28 2.93 0.51; Zn 1.82 -1.58 -2.16; In -0.87 1.98 -2.41; O 2.94 1.84 -0.25", "imaginary_wavenumber_cm⁻¹": 704}, "end": {"hydrogen_is": "one H on metal and a hydroxyl", "hydrogen": [{"nearest_O_Å": 0.981, "next_O_Å": 2.06, "between_those_O_Å": 2.93, "nearest_O's_metals": "In at 2.19 Å (5 O), In at 2.31 Å (5 O), In at 2.39 Å (6 O)", "other_H_Å": 2.069, "Bader_charge_e": 0.62}, {"nearest_O_Å": 2.522, "its_metals": "Zn at 1.69 Å (3 O), In at 2.15 Å (5 O)", "other_H_Å": 2.069, "Bader_charge_e": -0.47}]}, "end_over_the_start_eV": {"r²SCAN": -0.37, "HSE06": -0.47, "DD-PBE0": -0.48, "HISS": -0.5}, "barrier_eV": {"r²SCAN": 0.35, "HSE06": 0.33, "DD-PBE0": 0.33, "HISS": 0.37}, "barrier's_range_across_methods": {"eV": 0.04, "percent_of_their_mean": 13}, "zero-point_change_eV": -0.06, "rates": {"100 °C": {"prefactor_THz": 9.3, "log10_of_the_rate_per_second": {"r²SCAN": 8.3, "HSE06": 8.5, "DD-PBE0": 8.4, "HISS": 7.9}, "range_in_decades": 0.6, "H's_rate_over_D's": 2.9}, "250 °C": {"prefactor_THz": 4.2, "log10_of_the_rate_per_second": {"r²SCAN": 9.3, "HSE06": 9.5, "DD-PBE0": 9.4, "HISS": 9.0}, "range_in_decades": 0.4, "H's_rate_over_D's": 2.4}, "400 °C": {"prefactor_THz": 2.6, "log10_of_the_rate_per_second": {"r²SCAN": 9.8, "HSE06": 10.0, "DD-PBE0": 9.9, "HISS": 9.6}, "range_in_decades": 0.3, "H's_rate_over_D's": 2.1}}}, {"hop": "from H₂ to one H on metal and a hydroxyl", "saddles_on_the_way": 2, "H_moves_Å": [0.64, 2.64], "film's_change": {"furthest_move": "O by 0.97 Å", "move_over_0.5_Å": "2 O and 1 Zn", "bonds_broken": "2 In–O and 1 Zn–O", "bonds_made": "4 In–O and 1 Zn–O"}, "saddle": {"its_unstable_mode_moves_most": "H", "hydrogen": [{"nearest_O_Å": 2.249, "its_metals": "In at 2.19 Å (5 O)", "other_H_Å": 0.933, "Bader_charge_e": -0.37}, {"nearest_O_Å": 1.322, "next_O_Å": 2.65, "between_those_O_Å": 3.44, "nearest_O's_metals": "Zn at 2.11 Å (6 O), In at 2.17 Å (6 O), In at 2.21 Å (6 O)", "other_H_Å": 0.933, "Bader_charge_e": 0.33}], "atoms_within_3.5_Å_of_the_moving_H_xyz": "H 0.00 0.00 0.00; H 0.00 0.93 0.03; O -0.07 -1.31 0.15; Zn 1.50 0.06 -1.91; In 1.66 1.14 1.44; In -1.13 -0.96 2.06; O 2.43 0.97 -0.45; O -2.18 0.83 1.40; O 0.13 -0.83 -2.80; In -2.97 -0.01 -0.37; O 0.30 0.45 2.95; Zn -1.32 -2.67 -0.87; In 1.43 -2.67 0.94; O -2.68 -1.81 0.78; O -2.35 1.36 -2.00; O 2.55 -0.82 2.07", "imaginary_wavenumber_cm⁻¹": 828}, "end": {"hydrogen_is": "one H on metal and a hydroxyl", "hydrogen": [{"nearest_O_Å": 2.597, "its_metals": "In at 1.79 Å (5 O)", "other_H_Å": 2.734, "Bader_charge_e": -0.39}, {"nearest_O_Å": 0.984, "next_O_Å": 1.8, "between_those_O_Å": 2.74, "nearest_O's_metals": "Zn at 2.17 Å (6 O), In at 2.21 Å (6 O), In at 2.34 Å (6 O)", "other_H_Å": 2.734, "Bader_charge_e": 0.6}]}, "end_over_the_start_eV": {"r²SCAN": 0.05, "HSE06": -0.08, "DD-PBE0": -0.09, "HISS": -0.22}, "barrier_eV": {"r²SCAN": 0.54, "HSE06": 0.58, "DD-PBE0": 0.59, "HISS": 0.65}, "barrier's_range_across_methods": {"eV": 0.11, "percent_of_their_mean": 19}, "zero-point_change_eV": -0.06, "rates": {"100 °C": {"prefactor_THz": 13.0, "log10_of_the_rate_per_second": {"r²SCAN": 5.9, "HSE06": 5.3, "DD-PBE0": 5.2, "HISS": 4.3}, "range_in_decades": 1.5, "H's_rate_over_D's": 3.0}, "250 °C": {"prefactor_THz": 5.6, "log10_of_the_rate_per_second": {"r²SCAN": 7.6, "HSE06": 7.2, "DD-PBE0": 7.1, "HISS": 6.5}, "range_in_decades": 1.1, "H's_rate_over_D's": 2.5}, "400 °C": {"prefactor_THz": 3.4, "log10_of_the_rate_per_second": {"r²SCAN": 8.5, "HSE06": 8.2, "DD-PBE0": 8.1, "HISS": 7.6}, "range_in_decades": 0.9, "H's_rate_over_D's": 2.2}}, "notes": ["At the end, relaxing in HSE06 led to another structure, with a move of 0.9 Å, so that has no value."]}, {"hop": "H₂ moves to another place", "saddles_on_the_way": 1, "H_moves_Å": [2.86, 3.06], "film's_change": {"furthest_move": "O by 0.42 Å"}, "saddle": {"its_unstable_mode_moves_most": "H", "hydrogen": [{"nearest_O_Å": 1.838, "other_H_Å": 0.749, "Bader_charge_e": -0.04}, {"nearest_O_Å": 1.828, "other_H_Å": 0.749, "Bader_charge_e": 0.02}], "atoms_within_3.5_Å_of_the_moving_H_xyz": "H 0.00 0.00 0.00; H -0.22 -0.36 -0.62; O 0.75 1.33 1.03; O 1.33 -1.92 0.60; O -1.32 -1.75 -1.05; In 1.20 2.01 -0.83; O -0.60 1.59 -1.82; In -2.46 -0.87 0.43; In 1.83 -0.10 2.04; O -2.07 0.07 2.26; In -0.85 2.03 2.19; In 2.84 -1.25 -0.73; O 2.79 0.85 -1.54; In -0.04 -3.36 -0.44", "imaginary_wavenumber_cm⁻¹": 444}, "end": {"hydrogen_is": "H₂", "hydrogen": [{"nearest_O_Å": 1.809, "its_metals": "In at 2.16 Å (4 O)", "other_H_Å": 0.762, "Bader_charge_e": 0.01}, {"nearest_O_Å": 1.997, "its_metals": "In at 2.08 Å (4 O)", "other_H_Å": 0.762, "Bader_charge_e": -0.01}]}, "end_over_the_start_eV": {"r²SCAN": 1.07, "HSE06": 1.03, "DD-PBE0": 1.03, "HISS": 1.05}, "barrier_eV": {"r²SCAN": 1.25, "HSE06": 1.2, "DD-PBE0": 1.2, "HISS": 1.21}, "barrier's_range_across_methods": {"eV": 0.05, "percent_of_their_mean": 4}, "zero-point_change_eV": 0.02, "rates": {"100 °C": {"prefactor_THz": 3.3, "log10_of_the_rate_per_second": {"r²SCAN": -4.4, "HSE06": -3.7, "DD-PBE0": -3.7, "HISS": -3.8}, "range_in_decades": 0.7, "H's_rate_over_D's": 1.2}, "250 °C": {"prefactor_THz": 3.7, "log10_of_the_rate_per_second": {"r²SCAN": 0.5, "HSE06": 1.0, "DD-PBE0": 1.0, "HISS": 0.9}, "range_in_decades": 0.5, "H's_rate_over_D's": 1.3}, "400 °C": {"prefactor_THz": 4.0, "log10_of_the_rate_per_second": {"r²SCAN": 3.2, "HSE06": 3.6, "DD-PBE0": 3.6, "HISS": 3.5}, "range_in_decades": 0.4, "H's_rate_over_D's": 1.3}}, "notes": ["At the end, relaxing in HSE06 led to another structure, with a move of 0.6 Å, so that has no value."]}], "notes": ["At the start, relaxing in HSE06 led to another structure, with a move of 0.8 Å, so that has no value."]}], "note_on_the_runs": "A run of rough relaxations has up to four, with the time of all and the steps of the longest.", "run_times": ["rough r²SCAN relaxations of a search, in our DFT code, 9 runs (176 atoms): 100 to 868 s each on 8 vCPUs (AMD EPYC).", "rough r²SCAN bands, with their saddles and descents, in our DFT code, 34 runs (176 atoms): 146 to 3,223 s each on 8 vCPUs (AMD EPYC).", "r²SCAN saddle search and single point, in our DFT code, 3 runs (176 atoms): 287 to 407 s each on 8 vCPUs (AMD EPYC).", "single points in HSE06, DD-PBE0, HISS, with the search for lower states, in our DFT code (176 atoms): 44 s on one H100.", "HSE06 saddle search and single point, in our DFT code, 3 runs (176 atoms): 30 to 41 s each on one H200.", "r²SCAN relaxation and single point, in our DFT code, 3 runs (176 atoms): 233 to 398 s each on 8 vCPUs (AMD EPYC).", "single points in HSE06, DD-PBE0, HISS, with the search for lower states, in our DFT code, 5 runs (176 atoms): 40 to 49 s each on one H200.", "HSE06 relaxation and single point, in our DFT code (176 atoms): 24 s on one H100.", "the whole cell's rough r²SCAN force constants, by finite differences, in our DFT code, 4 runs (176 atoms): 209 to 235 s each on one H200.", "HSE06 relaxation and single point, in our DFT code, 2 runs (176 atoms): 25 to 27 s each on one H200."]}